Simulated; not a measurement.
{"formula": "Y3Ga5SiO14", "space_group": "P3", "property": "Bader charges", "method": {"name": "r²SCAN, with Bader's analysis of the density", "program": "our DFT code", "known_error": "In our tests on over 100 crystals, our DFT code's and VASP's mean charges of an element differed by 0.01 e in the median, and by about 0.3 e at most, in perchlorates, where our DFT code's match a calculation with all the electrons."}, "notes": ["Sites are numbered by element in the order of the structure's list, and are given only where an element's atoms differ by 0.05 e or more.", "A Bader charge is not an oxidation state: in a salt it's usually smaller, and in an alloy it also counts how the atoms share the space.", "Our own script averages the atoms' charges, and gives any maximum of the density on a bond between two like atoms of a non-metal or metalloid to those atoms.", "The remaining notes are on the crystal's structure and ground state.", "The gap in r²SCAN is typically 20 to 30% too narrow, by our tests."], "values": {"mean_charges_e": {"Y": 2.3, "Ga": 1.96, "Si": 3.3, "O": -1.43}, "charges_of_unlike_sites_e": {"Ga1": 1.87, "Ga2": 2.01, "Ga3": 1.97, "O1": -1.38, "O2": -1.63, "O3": -1.38, "O4": -1.36, "O5": -1.36, "O6": -1.57}, "mean_basin_volumes_Å3": {"Y": 13.0, "Ga": 7.8, "Si": 2.9, "O": 13.8}}, "structure": {"cell": {"a": 7.932, "c": 5.017}, "sites": [["Y", "3d", 0.3152, 0.072, 0], ["Ga", "1a", 0, 0, 0.4573], ["Ga", "1b", "1/3", "2/3", 0.9866], ["Ga", "3d", 0.0937, 0.6643, 0.4845], ["Si", "1c", "2/3", "1/3", 0.5403], ["O", "1a", 0, 0, 0.8141], ["O", "1c", "2/3", "1/3", 0.2181], ["O", "3d", 0.0203, 0.8107, 0.2717], ["O", "3d", 0.1075, 0.5119, 0.2258], ["O", "3d", 0.182, 0.4397, 0.7463], ["O", "3d", 0.4704, 0.3191, 0.6747]], "relaxed_in": "r²SCAN", "starting_structure": "a guess, made by putting other elements into another crystal's structure, and relaxing or resizing it with learned potentials"}, "ground_state": {"method": "r²SCAN", "program": "our DFT code", "energy_above_hull_meV_per_atom": 56, "magnetic_order": "none"}, "run_times": {"this_property": ["Our DFT code, r²SCAN single point with Bader charges (23 atoms, 162 k-points): 17 s on 16 vCPUs (AMD EPYC)."]}}